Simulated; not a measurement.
{"formula": "Sr6RhRu2O12", "space_group": "C2/m", "property": "orbital make-up of the electronic states", "method": {"name": "r²SCAN, with Löwdin's projections of the states", "program": "our DFT code", "known_error": "In our tests on 61 crystals, our DFT code and VASP agreed within 0.05 eV on a centre and 1 point on a share nine times in ten, but another choice of orbitals often changes a share by 10 to 60% of itself, and typically moves a centre by 0.1 eV, or by 0.3 for an early metal's d and 0.7 for a metal's p."}, "notes": ["Our DFT code projects the states on free atoms' orbitals, made orthogonal by Löwdin's method, and our own script averages over energy, so counts and shares are approximate.", "A shell's centre is the mean energy of the middle 80% of its filled states, over all its element's atoms, and its marks are the means around their 10% and 90% points. Its count includes its share of the bonds, so a formally empty shell has one too.", "What a shell has below the lowest energy that is counted, as in the 2s bands of N, O and F, is left out, so its count can be short.", "Energies are from the Fermi level, and states are counted down to −12 eV. A shell may have gaps between its marks, so its centre is a mean and needn't be a level. Weight in a distant band can pull a mark far out, and the centre too.", "Densities of states are of both spins, and are converged to about 5%, except beside narrow peaks and in dips. Those at the Fermi level are averaged over about 0.1 eV, so beside a steep edge they take in its tail.", "The rest of the states lies in shells that aren't named, such as most elements' outer s, or in no orbital, as between the atoms. Most metals' empty p shells aren't projected on, so their neighbours' counts and shares take in part of that weight.", "The empty d shell of Sr is projected on for the shares, and not for the counts.", "The d shell of Sr is wide enough to take in part of the neighbours' states, so its weight at the Fermi level can be too high.", "The remaining notes are on the crystal's structure and ground state.", "Without a U, r²SCAN can turn an insulating oxide or halide with moments into a metal.", "r²SCAN can give a metal moments that are too large, or that the real one lacks, and can choose the wrong order."], "caution": "The crystal's structure or ground state is in some doubt; see the notes after the results.", "values": {"filled_shells": {"Rh 4d": {"electrons_per_atom": 7.1, "centre_eV": -3.35, "lower_mark_eV": -6.7, "upper_mark_eV": -0.7}, "Ru 4d": {"electrons_per_atom": 5.8, "centre_eV": -4.61, "lower_mark_eV": -7.6, "upper_mark_eV": -0.8}, "O 2p": {"electrons_per_atom": 5.1, "centre_eV": -3.75, "lower_mark_eV": -6.6, "upper_mark_eV": -1.7}}, "states_at_the_fermi_level_per_eV_per_atom": 0.082, "mean_states_per_eV_per_atom_in_ranges_from_the_fermi_level": {"−1.5 to 0 eV": 0.37, "−0.3 to 0 eV": 0.16, "0 to 0.3 eV": 0.099, "0 to 1.5 eV": 0.23}, "shares_at_the_fermi_level_percent": {"Ru 4d": 51, "O 2p": 28, "Rh 4d": 13, "Sr 4d": 4, "the rest": 4}, "states_at_the_fermi_level_per_eV_per_atom_of_its_element": {"Sr 4d": 0.01, "Rh 4d": 0.22, "Ru 4d": 0.44, "O 2p": 0.041}}, "structure": {"cell": {"a": 16.519, "b": 5.503, "c": 6.906, "beta": 113.48}, "sites": [["Sr", "4i", 0.1151, 0, 0.7073], ["Sr", "4i", 0.2125, 0, 0.2932], ["Sr", "4i", 0.4518, 0, 0.7104], ["Rh", "2a", 0, 0, 0], ["Ru", "4i", 0.3326, 0, 1.0002], ["O", "4e", 0.25, 0.25, 0], ["O", "4i", 0.0541, 0, 0.3272], ["O", "4i", 0.2789, 0, 0.6783], ["O", "4i", 0.3869, 0, 0.3215], ["O", "8j", 0.0857, 0.2531, 0.0029]], "relaxed_in": "r²SCAN", "starting_structure": "a guess, made by putting other elements into another crystal's structure, and relaxing or resizing it with learned potentials"}, "ground_state": {"method": "r²SCAN", "program": "our DFT code", "energy_above_hull_meV_per_atom": 0, "magnetic_order": "antiferromagnetic"}, "notes_on_the_results": {"notes": ["Within 1.5 eV of the Fermi level the density of states, per eV and atom and averaged over about 0.1 eV, is highest (0.81) at −0.80 eV. It stays above half of that from −0.97 to −0.63 eV. Within 1.5 eV of the Fermi level it is lowest (0.063) at −0.35 eV.", "The remaining notes are on the crystal's structure and ground state.", "In its magnetic order, a distortion strains the crystal by up to 0.8% and shifts atoms by up to 0.04 Å, which is averaged out in the structure that is given.", "The ground state leaves out spin–orbit coupling, which is strong on Ru, and can change or remove the moments, and with them the order and any gap."]}, "run_times": {"this_property": ["Our DFT code, r²SCAN single point with density of states, 2 runs (42 atoms, 100 k-points, 648-point k-mesh for the density of states, spin-polarised): 14 to 18 min each on 16 vCPUs (AMD EPYC).", "Of these, the runs added for the analysis of the shells (methods run: r²SCAN) used 3.7 vCPU-hours.", "Of these, the runs added for the analysis of the Fermi level (methods run: r²SCAN) used 4.9 vCPU-hours.", "A calculation may also rest on runs that weren't added for it."]}}